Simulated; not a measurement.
{"material": "P-3m1 La₂O₃(0001) on P2₁/m Zn₃Mo₂O₉(001)", "family": "junctions of semiconductors and insulators", "design": {"substrate": "Zn3Mo2O9", "film": "La2O3", "fit": 1}, "method": "One abrupt interface between two stoichiometric slabs in vacuum, at 0 K, with the film strained to the substrate. Indices are on the axes of each space group's standard setting. Each crystal was relaxed beforehand in r²SCAN+rVV10 in VASP. The learned potential PET-MAD ranked its faces and endings, and with D3 chose the arrangement, and but for magnetic metals and some other magnets set the film's thinning and inner displacements and each slab's far face, which DFT holds as they are. r²SCAN+rVV10 in our DFT code (PAW, 480 eV, dipole correction) relaxed up to 6 Å on each side of the interface, and the same atoms of each slab alone, for up to three pairs of endings. The values are those of the pair with the highest work of separation less the cost of its two cuts, which is the potential's less what the bare slabs gain in DFT. Band edges are those of the unstrained bulk crystals in HSE06, plus any spin–orbit shift from r²SCAN in VASP, lined up by the atoms' potentials in each slab's middle, and followed to the interface along any field there.", "check_against_measurements": {"summary": "The valence offsets were compared with published measurements on 103 pairs, whatever face was measured, and the conduction offsets on 40, many of them derived from measured gaps. They were 0.91 and 0.93 eV off (root mean square). Half of the valence offsets were within 0.38 eV, but 19 missed by over 1 eV, and the worst by 3.9 eV. Sorted afterwards, those with a face that is said to be made neutral by a partly filled plane, or with a warning of a field, did no better than predicting no change, and those with a gap of over 6 eV were about 1.2 eV off. The work and the dipole are unchecked. About a fifth of the library was added after this comparison: most of its magnets, ordered alloys and semimetals, every crystal of over 24 atoms, and those with Pr, Nd or a noble gas.", "properties": {"valence offset": {"bar": "missed, with a mean error in a change of 0.92 eV, against a bar of 0.35 and 1.76 for predicting no change", "least_change_taken_as_resolved": "0.95 eV"}, "conduction offset": {"bar": "missed, with a mean error in a change of 0.70 eV, against a bar of 0.35 and 1.42 for predicting no change", "least_change_taken_as_resolved": "0.95 eV"}}}, "warnings": ["Only those faces of Zn₃Mo₂O₉ that have small cells were tried, so it may have one of lower energy.", "Nothing tests how far the two crystals would react in time, or whether this interface could be grown. Other faces, endings or oxygen contents can give very different values."], "substrate": {"formula": "Zn3Mo2O9", "space_group": "P2_1/m", "lattice_lengths_A": [7.721, 7.091, 8.348], "face": "(001)", "cells_in_the_ending": 1, "outer_planes_before_relaxing": "O, Zn₂O₄ at 0.4 Å, Mo₂O at 0.9 Å, O₂ at 2.4 Å", "on_the_relaxed_bare_face": "each element's outermost atom lies at a depth of 0.0 Å for O, 0.5 Å for Zn and 0.8 Å for Mo", "hse06_gap_eV": 4.4, "r2scan_rvv10_gap_without_spin_orbit_coupling_eV": 3.17, "spin_orbit_coupling_included": true, "bare_ionisation_energy_eV": 7.6, "bare_electron_affinity_eV": 3.19}, "film": {"formula": "La2O3", "space_group": "P-3m1", "lattice_lengths_A": [3.924, 3.924, 6.077], "face": "(0001)", "cells_in_the_ending": 1, "outer_planes_before_relaxing": "O, La at 0.7 Å, O at 2.1 Å", "on_the_relaxed_bare_face": "each element's outermost atom lies at a depth of 0.0 Å for O and 0.7 Å for La", "note": "The lattice lengths are the unstrained crystal's, and the bare levels the strained film's.", "hse06_gap_eV": 5.27, "r2scan_rvv10_gap_without_spin_orbit_coupling_eV": 4.18, "spin_orbit_coupling_included": true, "bare_ionisation_energy_eV": 6.16, "bare_electron_affinity_eV": 0.89}, "fit": "4 cells of La₂O₃(0001) on 1 of Zn₃Mo₂O₉(001), with [1-100] along [010], in 54.8 Å² and 144 atoms; the film is strained by +4.3% and −1.6% in the plane and −1.6% along its normal", "values": {"valence_offset_eV": 0.32, "conduction_offset_eV": 1.19, "work_of_separation_J_per_m2": 1.58, "shortest_distance_across_A": 1.88, "interface_dipole_eV": -1.12, "alignment": "staggered (type II), with the lower conduction edge in Zn₃Mo₂O₉ and the higher valence edge in La₂O₃"}, "standard_errors": {}, "definitions": {"valence_offset_eV": "The film's valence edge less the substrate's.", "conduction_offset_eV": "The film's conduction edge less the substrate's.", "work_of_separation_J_per_m2": "The energy to part the interface into two relaxed slabs, with the film still strained.", "shortest_distance_across_A": "The shortest distance between an atom of the substrate and one of the film.", "interface_dipole_eV": "How far joining raises the film's levels against the substrate's, from where a common vacuum level puts them."}, "search": ["the learned potential PET-MAD, with D3's dispersion, relaxed 30 placings of 3 pairs of endings, and has a work of separation of 1.64 J/m² for this one", "Zn₃Mo₂O₉ ends, before relaxing and in one cell of its face, in O, Zn₂O₄ at 0.4 Å, Mo₂O at 0.9 Å, O₂ at 2.4 Å", "La₂O₃ ends, before relaxing and in one cell of its face, in O, La at 0.7 Å, O at 2.1 Å"], "other_endings": ["in the same DFT with Zn₃Mo₂O₉ ending in Zn₂O₂, O at 1.2 Å, Zn₂O₄ at 1.6 Å, Mo₂O at 2.1 Å, which ranks 0.58 J/m² behind: valence offset +0.64 eV, conduction offset +1.51 eV, dipole −0.50 eV and work of separation 1.00 J/m², with a bare ionisation energy of 7.30 eV for Zn₃Mo₂O₉ and O–Zn nearest across (its joined cell's furthest atom, of O, moved 0.54 Å)", "in the same DFT with Zn₃Mo₂O₉ ending in O₂, Mo₂O at 1.9 Å, Zn₂O₄ at 2.4 Å, O at 2.8 Å (the cut goes through a plane of O₃, and leaves it partly filled, with O₂), which ranks 1.23 J/m² behind: valence offset +2.96 eV, conduction offset +3.83 eV, dipole +0.19 eV and work of separation 0.32 J/m², with a bare ionisation energy of 8.93 eV for Zn₃Mo₂O₉ and La–O nearest across (its joined cell's furthest atom, of O, moved 0.72 Å)"], "bonding": "shortest distance across 1.88 Å (O–Zn, the film's atom first); contacts within 1.17 times their covalent radii and 0.7 Å of both atoms' shortest: O–Zn 3.7 per nm² at 1.88–1.91 Å, O–Mo 1.8 per nm² at 2.21 Å, La–O 12.8 per nm² at 2.54–3.10 Å, La–Mo 1.8 per nm² at 3.54 Å", "structure": {"cell_A": [[7.091, 0.0, 0.0], [0.0, 7.721, 0.0], [0.0, 0.0, 51.84]], "symbols": "O Zn Zn O O O O Zn O O Zn O Mo Mo O O O O Mo Mo O Zn O O Zn O O O O Zn Zn O O O O Zn O O Zn O Mo Mo O O O O Mo Mo O Zn O O Zn O O O O Zn Zn O O O O Zn O O Zn O Mo Mo O O O O Mo Mo O Zn O O Zn O O O O La O La O O La O La O O La O La O O La O La O O La O La O O La O La O O La O La O O La O La O O La O La O O La O La O O La O La O O La O La O", "substrate_atoms": 84, "positions_from_the_learned_potential_A": [[5.32, 3.38, 6.58], [3.54, 3.96, 6.73], [7.09, 3.96, 6.73], [1.77, 4.56, 6.65], [5.31, 0.16, 7.7], [0.33, 2.29, 8.0], [3.21, 2.29, 8.01], [5.32, 2.07, 8.01], [6.76, 5.46, 8.21], [3.87, 5.46, 8.22], [1.77, 5.65, 8.25], [1.77, 7.57, 8.41], [5.32, 6.41, 8.64], [1.77, 1.56, 8.75], [5.32, 2.2, 9.97], [1.77, 5.05, 10.13], [5.32, 6.8, 10.35], [1.77, 1.8, 10.48], [5.32, 2.43, 11.71], [1.77, 5.43, 11.84], [5.32, 4.16, 12.0], [5.32, 6.09, 12.17], [0.34, 6.39, 12.28], [3.21, 6.39, 12.28], [1.77, 1.99, 12.41], [6.75, 1.67, 12.45], [3.89, 1.67, 12.45], [1.77, 3.92, 12.75], [5.32, 7.02, 13.88], [3.55, 0.07, 13.93], [0.0, 0.07, 13.93], [1.77, 0.83, 13.98], [5.32, 3.94, 15.11], [0.34, 6.18, 15.41], [3.2, 6.18, 15.41], [5.32, 5.86, 15.45], [6.75, 1.47, 15.58], [3.89, 1.47, 15.58], [1.77, 1.77, 15.69], [1.77, 3.69, 15.86], [5.32, 2.43, 16.02], [1.77, 5.43, 16.15], [5.32, 6.0, 17.39], [1.77, 1.16, 17.54], [5.32, 2.8, 17.74], [1.77, 5.68, 17.89], [5.32, 6.25, 19.13], [1.77, 1.53, 19.26], [5.32, 0.27, 19.42], [5.32, 2.19, 19.59], [0.34, 2.49, 19.7], [3.21, 2.49, 19.7], [1.77, 5.82, 19.83], [6.75, 5.5, 19.87], [3.89, 5.5, 19.87], [1.77, 0.02, 20.17], [5.32, 3.13, 21.3], [3.55, 3.89, 21.35], [0.0, 3.89, 21.35], [1.77, 4.66, 21.4], [5.32, 0.04, 22.53], [0.35, 2.24, 22.81], [3.21, 2.23, 22.8], [5.32, 1.97, 22.86], [6.74, 5.31, 23.07], [3.88, 5.31, 23.08], [1.77, 5.52, 23.13], [1.77, 7.45, 23.19], [5.31, 6.28, 23.46], [1.78, 1.45, 23.5], [5.34, 2.32, 24.79], [1.74, 4.87, 25.02], [5.3, 6.78, 25.16], [1.8, 1.63, 25.24], [5.47, 2.6, 26.51], [1.8, 5.05, 26.76], [6.02, 4.3, 26.63], [5.49, 6.22, 26.95], [0.71, 6.28, 27.36], [3.4, 5.6, 27.28], [1.7, 1.55, 27.11], [6.68, 1.39, 27.06], [3.82, 2.28, 27.11], [1.46, 3.55, 27.68], [6.26, 1.0, 45.26], [4.99, 2.94, 44.68], [4.04, 1.0, 43.14], [6.46, 1.0, 41.69], [5.22, 2.93, 41.03], [6.48, 1.0, 39.27], [5.24, 2.93, 38.63], [4.1, 1.0, 37.17], [6.52, 1.0, 35.7], [5.27, 2.93, 35.06], [6.5, 1.01, 33.39], [5.36, 2.95, 32.63], [4.32, 0.97, 30.9], [6.69, 0.97, 29.6], [5.55, 2.97, 28.98], [6.26, 4.86, 45.26], [4.99, 6.8, 44.68], [4.04, 4.86, 43.14], [6.46, 4.86, 41.69], [5.22, 6.79, 41.03], [6.48, 4.86, 39.27], [5.24, 6.79, 38.63], [4.1, 4.86, 37.17], [6.52, 4.86, 35.7], [5.27, 6.79, 35.06], [6.58, 4.86, 33.35], [5.35, 6.78, 32.64], [4.8, 4.9, 31.04], [6.76, 4.83, 29.66], [5.45, 6.75, 28.75], [2.71, 2.93, 45.26], [1.44, 4.87, 44.68], [0.49, 2.93, 43.14], [2.92, 2.93, 41.69], [1.68, 4.86, 41.03], [2.94, 2.93, 39.27], [1.69, 4.86, 38.63], [0.56, 2.93, 37.17], [2.97, 2.93, 35.7], [1.72, 4.86, 35.06], [2.98, 2.94, 33.18], [1.7, 4.85, 32.58], [0.39, 2.74, 31.26], [3.35, 2.93, 29.58], [2.08, 4.9, 30.12], [2.71, 6.79, 45.26], [1.44, 1.01, 44.68], [0.49, 6.79, 43.14], [2.92, 6.79, 41.69], [1.68, 1.0, 41.03], [2.94, 6.79, 39.27], [1.69, 1.0, 38.63], [0.56, 6.79, 37.17], [2.97, 6.79, 35.7], [1.72, 1.0, 35.06], [2.96, 6.78, 33.17], [1.63, 1.01, 32.64], [0.34, 6.99, 31.21], [3.29, 6.82, 29.64], [1.99, 0.96, 28.9]], "relaxed_positions_A": [[5.32, 3.38, 6.58], [3.54, 3.96, 6.73], [7.09, 3.96, 6.73], [1.77, 4.56, 6.65], [5.31, 0.16, 7.7], [0.33, 2.29, 8.0], [3.21, 2.29, 8.01], [5.32, 2.07, 8.01], [6.76, 5.46, 8.21], [3.87, 5.46, 8.22], [1.77, 5.65, 8.25], [1.77, 7.57, 8.41], [5.32, 6.41, 8.64], [1.77, 1.56, 8.75], [5.32, 2.2, 9.97], [1.77, 5.05, 10.13], [5.32, 6.8, 10.35], [1.77, 1.8, 10.48], [5.32, 2.43, 11.71], [1.77, 5.43, 11.84], [5.32, 4.16, 12.0], [5.32, 6.09, 12.17], [0.34, 6.39, 12.28], [3.21, 6.39, 12.28], [1.77, 1.99, 12.41], [6.75, 1.67, 12.45], [3.89, 1.67, 12.45], [1.77, 3.92, 12.75], [5.32, 7.02, 13.88], [3.55, 0.07, 13.93], [0.0, 0.07, 13.93], [1.77, 0.83, 13.98], [5.32, 3.94, 15.11], [0.34, 6.18, 15.41], [3.2, 6.18, 15.41], [5.32, 5.86, 15.45], [6.75, 1.47, 15.58], [3.89, 1.47, 15.58], [1.77, 1.77, 15.69], [1.77, 3.69, 15.86], [5.32, 2.43, 16.02], [1.77, 5.43, 16.15], [5.32, 6.0, 17.39], [1.77, 1.16, 17.54], [5.32, 2.8, 17.74], [1.77, 5.68, 17.89], [5.32, 6.25, 19.13], [1.77, 1.53, 19.26], [5.32, 0.27, 19.42], [5.32, 2.19, 19.59], [0.34, 2.49, 19.7], [3.21, 2.49, 19.7], [1.77, 5.82, 19.83], [6.75, 5.5, 19.87], [3.89, 5.5, 19.87], [1.77, 0.02, 20.17], [5.32, 3.13, 21.3], [3.55, 3.89, 21.35], [0.0, 3.89, 21.35], [1.77, 4.66, 21.4], [5.32, 0.04, 22.53], [0.35, 2.23, 22.76], [3.21, 2.23, 22.76], [5.32, 1.99, 22.92], [6.74, 5.3, 23.04], [3.89, 5.3, 23.03], [1.76, 5.51, 23.14], [1.78, 7.44, 23.12], [5.31, 6.27, 23.45], [1.78, 1.44, 23.45], [5.35, 2.31, 24.83], [1.75, 4.85, 24.98], [5.28, 6.75, 25.14], [1.79, 1.59, 25.19], [5.48, 2.58, 26.58], [1.79, 5.0, 26.73], [6.05, 4.29, 26.58], [5.48, 6.16, 26.92], [0.73, 6.24, 27.37], [3.41, 5.51, 27.26], [1.7, 1.51, 27.07], [6.7, 1.32, 27.0], [3.78, 2.22, 27.05], [1.43, 3.5, 27.64], [6.29, 0.95, 45.16], [5.02, 2.88, 44.58], [4.07, 0.95, 43.04], [6.5, 0.95, 41.58], [5.26, 2.88, 40.93], [6.52, 0.95, 39.17], [5.27, 2.88, 38.53], [4.14, 0.95, 37.06], [6.56, 0.95, 35.6], [5.31, 2.88, 34.96], [6.55, 0.94, 33.26], [5.39, 2.88, 32.52], [4.36, 0.96, 30.82], [6.7, 0.9, 29.51], [5.55, 2.89, 28.77], [6.29, 4.81, 45.16], [5.02, 6.74, 44.58], [4.07, 4.81, 43.04], [6.5, 4.81, 41.58], [5.26, 6.74, 40.93], [6.52, 4.81, 39.17], [5.27, 6.74, 38.53], [4.14, 4.81, 37.06], [6.56, 4.81, 35.6], [5.31, 6.74, 34.96], [6.61, 4.8, 33.23], [5.4, 6.72, 32.53], [4.79, 4.79, 30.92], [6.78, 4.75, 29.56], [5.44, 6.7, 28.72], [2.75, 2.88, 45.16], [1.48, 4.81, 44.58], [0.53, 2.88, 43.04], [2.96, 2.88, 41.58], [1.72, 4.81, 40.93], [2.97, 2.88, 39.17], [1.73, 4.81, 38.53], [0.59, 2.88, 37.06], [3.01, 2.88, 35.6], [1.76, 4.81, 34.96], [3.0, 2.88, 33.05], [1.74, 4.8, 32.48], [0.41, 2.7, 31.1], [3.34, 2.9, 29.49], [2.08, 4.84, 30.0], [2.75, 6.74, 45.16], [1.48, 0.95, 44.58], [0.53, 6.74, 43.04], [2.96, 6.74, 41.58], [1.72, 0.95, 40.93], [2.97, 6.74, 39.17], [1.73, 0.95, 38.53], [0.59, 6.74, 37.06], [3.01, 6.74, 35.6], [1.76, 0.95, 34.96], [3.01, 6.73, 33.01], [1.68, 0.96, 32.53], [0.4, 6.91, 31.09], [3.28, 6.77, 29.6], [1.99, 0.92, 28.86]], "largest_force_eV_per_A": 0.073}, "run_times": ["structure search with the learned potential PET-MAD and D3 (144 atoms): 413 s on 16 vCPUs (Intel Xeon).", "r²SCAN+rVV10 potentials and edges of a bulk crystal in our DFT code, 2 runs (5 to 28 atoms): 6 to 9 s each on 16 vCPUs (AMD EPYC).", "HSE06 band edges of a bulk crystal in our DFT code (28 atoms): 12 s on 60 vCPUs (AMD EPYC).", "HSE06 band edges of a bulk crystal in our DFT code (5 atoms): 7 s on 16 vCPUs (AMD EPYC).", "r²SCAN+rVV10 relaxation of a slab in our DFT code, 7 runs (60 to 144 atoms): 48 to 438 s each on 16 vCPUs (AMD EPYC).", "r²SCAN+rVV10 single point of a slab in our DFT code, 7 runs (60 to 144 atoms): 51 to 281 s each on 16 vCPUs (AMD EPYC)."]}